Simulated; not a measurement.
{"series": "OsSi (CsCl type) with any excess held in solution", "what_changes": "the composition", "about": "These values are gathered from the members' own records, and the series may have further members that aren't given here. A pair of members is compared in the methods that have both. The methods disagree on it if two put it in opposite orders, each by more than any stated margin, and it's otherwise too close to tell if one is within that margin. Signs are counted likewise. A percentage is null where the mean size is within the margin. Agreement between methods doesn't show that they're right.", "quantities": [{"quantity": "the activation energy for carrying Os through the bulk, in the direction where it's least, in eV", "methods_and_checks": ["Plane-wave DFT, on the structures of each member's meta-GGA, which began from a learned potential's search. PBEsol and RPBE are single points. An activation energy is the slope of the net transport's Arrhenius plot at 300 °C, with dilute defects in equilibrium, and includes their formation. In a compound a tracer's can be lower. This method missed its lab check. The main method differed from the measured values of 12 energies of vacancies' formation and migration by 12% on average; 5 elements' activation energies of self-diffusion by 3% on average; 5 elements' diffusion coefficients at high temperatures by a factor of 6.9 on average (all too low); 7 tracers' activation energies in compounds by 27% on average (5 too high); and 4 tracers' diffusion coefficients in compounds by a factor of 110 on average (all too low). Those are in Al, Co, Cu, Mo, MoSi2, Ni2Si, Ni3Al, NiAl, TiAl and W, and we found no firm value for Ru, Rh or Ir. Only the compounds' tracers were outside our limits. Compounds were taken as exactly stoichiometric, though a slight excess of one element can move their energies by more than these misses."], "members": [{"member": "0.2 at.% more Si", "note": "Among the single defects, which set the chemical potentials: The search found other magnetic states, lower by up to 0.09 eV in r²SCAN. Their energies are used, but their structures weren't relaxed again. r²SCAN tends to overstate metals' magnetism.", "r²SCAN": 4.36, "PBEsol": 3.27, "RPBE": 3.12}, {"member": "stoichiometric", "note": "Among the single defects, which set the chemical potentials: The search found other magnetic states, lower by up to 0.09 eV in r²SCAN. Their energies are used, but their structures weren't relaxed again. r²SCAN tends to overstate metals' magnetism.", "r²SCAN": 4.71, "PBEsol": 5.04, "RPBE": 4.41}, {"member": "0.2 at.% more Os", "note": "Among the single defects, which set the chemical potentials: The search found other magnetic states, lower by up to 0.09 eV in r²SCAN. Their energies are used, but their structures weren't relaxed again. r²SCAN tends to overstate metals' magnetism.", "r²SCAN": 4.62, "PBEsol": 2.95, "RPBE": 3.14}], "agreement": {"margin": 0.05, "all methods": {"on_each_member's_sign": {"agree": 3, "disagree": 0}, "on_each_pair's_order": {"agree": 2, "disagree": 1}}, "PBEsol against r²SCAN": {"on_each_member's_sign": {"agree": 3, "disagree": 0}, "on_each_pair's_order": {"agree": 2, "disagree": 1}, "mean_difference": -0.81, "mean_absolute_difference_as_percent_of_the_mean_size": 22.6, "mean_absolute_difference_in_changes_between_members_as_percent_of_their_mean_size": 571.4}, "RPBE against r²SCAN": {"on_each_member's_sign": {"agree": 3, "disagree": 0}, "on_each_pair's_order": {"agree": 2, "disagree": 0, "too_close_to_tell": 1}, "mean_difference": -1.01, "mean_absolute_difference_as_percent_of_the_mean_size": 22.1, "mean_absolute_difference_in_changes_between_members_as_percent_of_their_mean_size": 337.1}}}, {"quantity": "the activation energy for carrying Si through the bulk, in the direction where it's least, in eV", "methods_and_checks": ["Plane-wave DFT, on the structures of each member's meta-GGA, which began from a learned potential's search. PBEsol and RPBE are single points. An activation energy is the slope of the net transport's Arrhenius plot at 300 °C, with dilute defects in equilibrium, and includes their formation. In a compound a tracer's can be lower. This method missed its lab check. The main method differed from the measured values of 12 energies of vacancies' formation and migration by 12% on average; 5 elements' activation energies of self-diffusion by 3% on average; 5 elements' diffusion coefficients at high temperatures by a factor of 6.9 on average (all too low); 7 tracers' activation energies in compounds by 27% on average (5 too high); and 4 tracers' diffusion coefficients in compounds by a factor of 110 on average (all too low). Those are in Al, Co, Cu, Mo, MoSi2, Ni2Si, Ni3Al, NiAl, TiAl and W, and we found no firm value for Ru, Rh or Ir. Only the compounds' tracers were outside our limits. Compounds were taken as exactly stoichiometric, though a slight excess of one element can move their energies by more than these misses."], "members": [{"note": "Among the single defects, which set the chemical potentials: The search found other magnetic states, lower by up to 0.09 eV in r²SCAN. Their energies are used, but their structures weren't relaxed again. r²SCAN tends to overstate metals' magnetism.", "PBEsol": 4.31, "RPBE": 3.81}, {"note": "Among the single defects, which set the chemical potentials: The search found other magnetic states, lower by up to 0.09 eV in r²SCAN. Their energies are used, but their structures weren't relaxed again. r²SCAN tends to overstate metals' magnetism.", "PBEsol": 3.31, "RPBE": 2.85}, {"note": "Among the single defects, which set the chemical potentials: The search found other magnetic states, lower by up to 0.09 eV in r²SCAN. Their energies are used, but their structures weren't relaxed again. r²SCAN tends to overstate metals' magnetism.", "PBEsol": 2.12, "RPBE": 1.88}]}, {"quantity": "the activation energy for carrying whole formula units through the bulk, in the direction where it's least, in eV", "methods_and_checks": ["Plane-wave DFT, on the structures of each member's meta-GGA, which began from a learned potential's search. PBEsol and RPBE are single points. An activation energy is the slope of the net transport's Arrhenius plot at 300 °C, with dilute defects in equilibrium, and includes their formation. In a compound a tracer's can be lower. This method missed its lab check. The main method differed from the measured values of 12 energies of vacancies' formation and migration by 12% on average; 5 elements' activation energies of self-diffusion by 3% on average; 5 elements' diffusion coefficients at high temperatures by a factor of 6.9 on average (all too low); 7 tracers' activation energies in compounds by 27% on average (5 too high); and 4 tracers' diffusion coefficients in compounds by a factor of 110 on average (all too low). Those are in Al, Co, Cu, Mo, MoSi2, Ni2Si, Ni3Al, NiAl, TiAl and W, and we found no firm value for Ru, Rh or Ir. Only the compounds' tracers were outside our limits. Compounds were taken as exactly stoichiometric, though a slight excess of one element can move their energies by more than these misses."], "members": [{"member": "0.2 at.% more Si", "note": "Among the single defects, which set the chemical potentials: The search found other magnetic states, lower by up to 0.09 eV in r²SCAN. Their energies are used, but their structures weren't relaxed again. r²SCAN tends to overstate metals' magnetism.", "r²SCAN": 4.36, "PBEsol": 4.03, "RPBE": 3.12}, {"member": "stoichiometric", "note": "Among the single defects, which set the chemical potentials: The search found other magnetic states, lower by up to 0.09 eV in r²SCAN. Their energies are used, but their structures weren't relaxed again. r²SCAN tends to overstate metals' magnetism.", "r²SCAN": 4.71, "PBEsol": 5.04, "RPBE": 4.41}, {"member": "0.2 at.% more Os", "note": "Among the single defects, which set the chemical potentials: The search found other magnetic states, lower by up to 0.09 eV in r²SCAN. Their energies are used, but their structures weren't relaxed again. r²SCAN tends to overstate metals' magnetism.", "r²SCAN": 4.62, "PBEsol": 2.95, "RPBE": 3.14}], "agreement": {"margin": 0.05, "all methods": {"on_each_member's_sign": {"agree": 3, "disagree": 0}, "on_each_pair's_order": {"agree": 2, "disagree": 1}}, "PBEsol against r²SCAN": {"on_each_member's_sign": {"agree": 3, "disagree": 0}, "on_each_pair's_order": {"agree": 2, "disagree": 1}, "mean_difference": -0.557, "mean_absolute_difference_as_percent_of_the_mean_size": 17.0, "mean_absolute_difference_in_changes_between_members_as_percent_of_their_mean_size": 571.4}, "RPBE against r²SCAN": {"on_each_member's_sign": {"agree": 3, "disagree": 0}, "on_each_pair's_order": {"agree": 2, "disagree": 0, "too_close_to_tell": 1}, "mean_difference": -1.01, "mean_absolute_difference_as_percent_of_the_mean_size": 22.1, "mean_absolute_difference_in_changes_between_members_as_percent_of_their_mean_size": 337.1}}}]}